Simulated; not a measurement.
{"formula": "SrAl2Cm2O7", "space_group": "I4/mmm", "property": "Bader charges", "method": {"name": "r²SCAN, with Bader's analysis of the density", "program": "our DFT code", "known_error": "In our tests on over 100 crystals, our DFT code's and VASP's mean charges of an element differed by 0.01 e in the median, and by about 0.3 e at most, in perchlorates, where our DFT code's match a calculation with all the electrons."}, "notes": ["Sites are numbered by element in the order of the structure's list, and are given only where an element's atoms differ by 0.05 e or more.", "A Bader charge is not an oxidation state: in a salt it's usually smaller, and in an alloy it also counts how the atoms share the space.", "Our own script averages the atoms' charges, and gives any maximum of the density on a bond between two like atoms of a non-metal or metalloid to those atoms.", "The values leave out spin–orbit coupling.", "The remaining notes are on the crystal's structure and ground state.", "Nearly all the compounds of Cm from which the hull is built are copies of like elements' compounds, so a missing competing phase is likelier than usual.", "The gap in r²SCAN is typically 20 to 30% too narrow, by our tests.", "With spin–orbit coupling a gap in r²SCAN is usually too narrow, so it needn't be nearer the real one than the gap without.", "r²SCAN can choose the wrong magnetic order, or give one to a crystal that really has none."], "structure": {"cell": {"a": 3.726, "c": 20.005}, "sites": [["Sr", "2a", 0, 0, 0], ["Al", "4e", 0, 0, 0.4071], ["Cm", "4e", 0, 0, 0.1812], ["O", "2b", 0, 0, 0.5], ["O", "4e", 0, 0, 0.2985], ["O", "8g", 0, 0.5, 0.1021]], "relaxed_in": "r²SCAN", "starting_structure": "a guess, made by putting other elements into another crystal's structure, with its cell estimated from like compounds, by learned potentials and a fit to DFT's volumes"}, "values": {"mean_charges_e": {"Sr": 1.61, "Al": 2.59, "Cm": 2.07, "O": -1.56}, "charges_of_unlike_sites_e": {"O1": -1.66, "O2": -1.46, "O3": -1.59}, "mean_basin_volumes_Å3": {"Sr": 14.7, "Al": 3.1, "Cm": 16.3, "O": 12.2}}, "ground_state": {"method": "r²SCAN", "program": "our DFT code", "energy_above_hull_meV_per_atom": 0, "magnetic_order": "antiferromagnetic"}, "run_times": {"this_property": ["Our DFT code, r²SCAN single point with Bader charges (24 atoms, 144 k-points, spin-polarised): 21 s on 16 vCPUs (Intel Xeon)."]}}